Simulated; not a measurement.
{"material": "Pm-3n Mo₃Si(111) on P6₃/mmc InGaO₃(0001)", "family": "metals on semiconductors and insulators", "design": {"substrate": "InGaO3", "film": "Mo3Si", "fit": 1}, "method": "One abrupt interface between two stoichiometric slabs in vacuum, at 0 K, with the film strained to the substrate. Indices are on the axes of each space group's standard setting. Each crystal was relaxed beforehand in r²SCAN+rVV10 in VASP. The learned potential PET-MAD ranked its faces and endings, and with D3 chose the arrangement, and but for magnetic metals and some other magnets set the film's thinning and inner displacements and each slab's far face, which DFT holds as they are. r²SCAN+rVV10 in our DFT code (PAW, 480 eV, dipole correction) relaxed up to 6 Å on each side of the interface, and the same atoms of each slab alone, for up to three pairs of endings. The values are those of the pair with the highest work of separation less the cost of its two cuts, which is the potential's less what the bare slabs gain in DFT. Band edges are those of the unstrained bulk crystals in HSE06, plus any spin–orbit shift from r²SCAN in VASP, lined up by the atoms' potentials in each slab's middle, and followed to the interface along any field there.", "check_against_measurements": {"summary": "The barriers were compared with published measurements on 249 pairs, whatever face was measured and with a pair's two barriers related by its measured gap, and were 0.45 eV off for electrons and 0.53 for holes (root mean square), with the largest misses on wide gaps. Their differences between two substrates under one metal beat predicting none, though for electrons only narrowly without the gaps of over 5 eV, but those between two metals on one substrate didn't: they were 0.44 eV off against 0.38, though 70% of those measured at 0.2 eV or more had the right sign. The works were compared with those of 62 pairs, mostly from liquid drops on ceramics or glass and then raised by 28% (the median by which the solid metals' calculated surface energies exceed their liquids' measured surface tensions), and were 0.76 J/m² too high on average, most of all on nitrides, SiC and diamond, and their differences were worse than predicting none (1.04 against 0.54 J/m²). The dipole is unchecked. Where two metals' barriers were calculated to differ by 0.65 eV or more, the measured difference was typically a third of that, so a ranking of metals is the calculation's, and may not hold in real contacts. The 25 electron barriers that were calculated at 0.6 eV or less, with 1.5 eV or more for holes, were 0.5 eV too low on average. About a fifth of the library was added after this comparison: most of its magnets, ordered alloys and semimetals, every crystal of over 24 atoms, and those with Pr, Nd or a noble gas. Eleven electron barriers with those metals, seven of them Cr's, were then 0.77 eV off, or 0.43 without Cr on BN, which was 2.2 eV too low. Three more were stopped unfinished.", "properties": {"electron barrier": {"bar": "missed, with an error in a change of substrate of 0.63 eV, against a bar of 0.40 and 1.31 for predicting no change", "least_change_taken_as_resolved": "0.65 eV"}, "hole barrier": {"bar": "missed, with an error in a change of substrate of 0.80 eV, against a bar of 0.40 and 1.71 for predicting no change", "least_change_taken_as_resolved": "0.8 eV"}}, "failed": {"a barrier's change between two metals on one substrate": "an error of 0.44 eV, against a bar of 0.40 and 0.38 for predicting no change", "work of separation": "an error in a change of 1.04 J/m², against a bar of 0.45 and 0.54 for predicting no change"}}, "known_limit": "Against measurements of liquid metals on crystals with a gap, this method's works of separation did worse than predicting no change. They are those of ideal, clean faces, and can be many times the measured ones, above all on diamond, SiC and nitrides.", "warnings": ["Nothing tests how far the two crystals would react in time, or whether this interface could be grown. Other faces, endings or oxygen contents can give very different values."], "caution": "Some of these results are doubtful; see the notes after them.", "substrate": {"formula": "InGaO3", "space_group": "P6_3/mmc", "lattice_lengths_A": [3.322, 3.322, 12.027], "face": "(0001)", "cells_in_the_ending": 2, "outer_planes_before_relaxing": "GaO, O₂ at 2.0 Å", "on_the_relaxed_bare_face": "each element's outermost atom lies at a depth of 0.0 Å for O, 0.7 Å for Ga and 3.5 Å for In", "hse06_gap_eV": 3.3, "r2scan_rvv10_gap_without_spin_orbit_coupling_eV": 2.19, "spin_orbit_coupling_included": true, "bare_ionisation_energy_eV": 8.01, "bare_electron_affinity_eV": 4.71}, "film": {"formula": "Mo3Si", "space_group": "Pm-3n", "lattice_lengths_A": [4.884, 4.884, 4.884], "face": "(111)", "cells_in_the_ending": 1, "outer_planes_before_relaxing": "Mo₃, Si at 0.7 Å, Mo₃ at 1.4 Å, Si at 2.1 Å", "on_the_relaxed_bare_face": "each element's outermost atom lies at a depth of 0.0 Å for Mo and 0.7 Å for Si", "note": "The lattice lengths are the unstrained crystal's, and the bare levels the strained film's.", "bare_work_function_eV": 4.2}, "fit": "1 cell of Mo₃Si(111) on 4 of InGaO₃(0001), with [01-1] along [11-20], in 38.2 Å² and 96 atoms; the film is strained by −3.8% and −3.8% in the plane and +3.1% along its normal", "values": {"electron_barrier_eV": 0.2, "hole_barrier_eV": 3.09, "work_of_separation_J_per_m2": 2.37, "shortest_distance_across_A": 1.95, "interface_dipole_eV": -0.71}, "standard_errors": {"work_of_separation_J_per_m2": 0.03, "electron_barrier_eV": 0.43, "hole_barrier_eV": 0.43, "interface_dipole_eV": 0.28, "shortest_distance_across_A": 0.02}, "definitions": {"electron_barrier_eV": "The substrate's conduction edge less the Fermi level.", "hole_barrier_eV": "The Fermi level less the substrate's valence edge.", "work_of_separation_J_per_m2": "The energy to part the interface into two relaxed slabs, with the film still strained.", "shortest_distance_across_A": "The shortest distance between an atom of the substrate and one of the film.", "interface_dipole_eV": "How far joining raises the film's levels against the substrate's, from where a common vacuum level puts them.", "standard_errors": "Rough allowances for tied endings, a field in a slab, charge in r²SCAN's bands or a semimetal's gap on the k-mesh. They aren't statistical, and leave out the method's own error."}, "search": ["the learned potential PET-MAD, with D3's dispersion, relaxed 32 placings of 2 pairs of endings, and has a work of separation of 2.24 J/m² for this one", "InGaO₃(0001) is made neutral by a partly filled outer plane, and ends, before relaxing and in 2 cells of its face, in GaO, O₂ at 2.0 Å", "Mo₃Si ends, before relaxing and in one cell of its face, in Mo₃, Si at 0.7 Å, Mo₃ at 1.4 Å, Si at 2.1 Å"], "other_endings": ["in the same DFT with Mo₃Si ending in Si, Mo₃ at 0.7 Å, Si at 1.4 Å, Mo₃ at 2.1 Å, which ranks 0.08 J/m² behind: electron barrier 0.95 eV, hole barrier 2.34 eV, dipole −1.11 eV and work of separation 2.31 J/m², with a bare work function of 4.56 eV for Mo₃Si and Mo–O nearest across (its joined cell's furthest atom, of O, moved 1.86 Å; less sure, for a rearranged joined cell and the start of a reaction or of mixing)", "another pair of endings ties with the first, in this ranking or in the potential's alone, so its values could have come first"], "bonding": "shortest distance across 1.95 Å (Mo–O, the film's atom first); contacts within 1.17 times their covalent radii and 0.7 Å of both atoms' shortest: Mo–O 10.5 per nm² at 1.95–2.09 Å, Mo–Ga 7.8 per nm² at 2.61–3.16 Å", "structure": {"cell_A": [[-6.643, 0.0, 0.0], [3.322, -5.753, 0.0], [0.0, 0.0, 46.08]], "symbols": "Ga O O O In In O O Ga O Ga O O O In In O O Ga O Ga O O O In In O O O Ga Ga O O O In In O O Ga O Ga O O O In In O O Ga O Ga O O O In In O O O Ga Si Mo Mo Mo Si Mo Mo Mo Si Mo Mo Mo Si Mo Mo Mo Si Mo Mo Mo Si Mo Mo Mo Si Mo Mo Mo Si Mo Mo Mo Si Mo Mo Mo", "substrate_atoms": 60, "positions_from_the_learned_potential_A": [[-1.29, -4.58, 7.5], [-2.06, -3.11, 6.8], [-0.04, -1.94, 9.36], [-1.62, -4.77, 9.28], [1.62, -2.9, 10.32], [-1.63, -2.86, 10.47], [-1.67, -0.96, 11.48], [-3.31, -3.83, 11.4], [-1.66, -0.96, 13.4], [1.66, -2.88, 13.4], [-3.32, -3.84, 13.4], [-1.66, -2.88, 13.4], [-1.66, -0.96, 15.35], [-3.32, -3.84, 15.35], [1.66, -2.88, 16.41], [-1.66, -2.88, 16.41], [-0.0, -1.92, 17.46], [-1.66, -4.79, 17.46], [-0.0, -1.92, 19.41], [1.66, -2.88, 19.41], [-1.66, -4.79, 19.41], [-1.66, -2.88, 19.41], [-0.04, -1.89, 21.32], [-1.62, -4.8, 21.47], [1.63, -2.85, 22.16], [-1.66, -2.86, 22.51], [-1.73, -0.95, 23.38], [-3.08, -4.04, 23.73], [0.96, -4.92, 25.91], [-2.45, -4.83, 25.31], [-2.95, -1.71, 7.5], [-3.72, -0.23, 6.8], [1.62, -4.82, 9.36], [-3.28, -1.89, 9.28], [-0.04, -0.02, 10.32], [0.03, -5.73, 10.47], [-0.01, -3.84, 11.48], [-4.97, -0.95, 11.4], [-0.0, -3.84, 13.4], [0.0, 0.0, 13.4], [-4.98, -0.96, 13.4], [-3.32, 0.0, 13.4], [-0.0, -3.84, 15.35], [-4.98, -0.96, 15.35], [0.0, 0.0, 16.41], [-3.32, 0.0, 16.41], [1.66, -4.79, 17.46], [-3.32, -1.92, 17.46], [1.66, -4.79, 19.41], [0.0, 0.0, 19.41], [-3.32, -1.92, 19.41], [-3.32, 0.0, 19.41], [1.66, -4.78, 21.38], [-3.32, -1.96, 21.38], [-0.05, -0.03, 22.43], [-0.01, -5.75, 22.53], [0.13, -3.5, 23.59], [-5.02, -1.08, 23.53], [-0.25, -0.71, 25.44], [0.86, -2.22, 24.93], [-2.26, -3.01, 39.28], [-0.6, -0.97, 38.64], [-4.86, -2.6, 38.64], [-1.32, -5.47, 38.64], [1.06, -4.93, 37.89], [-0.6, -2.94, 37.27], [-3.16, -1.61, 37.27], [-3.02, -4.49, 37.27], [-5.58, -1.1, 36.5], [-0.6, -4.92, 35.79], [-1.44, -0.62, 35.79], [1.91, -3.5, 35.79], [-2.26, -3.01, 35.08], [-3.91, -1.09, 34.35], [-3.1, -5.41, 34.35], [0.23, -2.55, 34.35], [1.06, -4.93, 33.63], [-3.92, -3.02, 32.9], [-1.43, -4.46, 32.9], [-1.43, -1.57, 32.9], [-5.58, -1.1, 32.2], [2.74, -4.93, 31.45], [0.23, -3.48, 31.45], [-3.1, -0.62, 31.45], [-2.26, -3.02, 30.71], [-0.6, -1.12, 30.03], [-4.71, -2.53, 30.03], [-1.46, -5.39, 30.03], [1.06, -4.94, 29.34], [-0.61, -3.09, 28.54], [-3.02, -1.54, 28.53], [-3.15, -4.43, 28.49], [-5.56, -1.1, 28.03], [-0.58, -5.16, 27.14], [-1.23, -0.39, 27.08], [1.58, -3.4, 27.14]], "relaxed_positions_A": [[-1.29, -4.58, 7.5], [-2.06, -3.11, 6.8], [-0.04, -1.94, 9.36], [-1.62, -4.77, 9.28], [1.62, -2.9, 10.32], [-1.63, -2.86, 10.47], [-1.67, -0.96, 11.48], [-3.31, -3.83, 11.4], [-1.66, -0.96, 13.4], [1.66, -2.88, 13.4], [-3.32, -3.84, 13.4], [-1.66, -2.88, 13.4], [-1.66, -0.96, 15.35], [-3.32, -3.84, 15.35], [1.66, -2.88, 16.41], [-1.66, -2.88, 16.41], [0.0, -1.92, 17.46], [-1.66, -4.79, 17.46], [0.0, -1.92, 19.41], [1.66, -2.88, 19.41], [-1.66, -4.79, 19.41], [-1.66, -2.88, 19.41], [-0.03, -1.89, 21.31], [-1.62, -4.81, 21.46], [1.65, -2.86, 22.17], [-1.67, -2.85, 22.48], [-1.72, -0.96, 23.38], [-3.15, -4.0, 23.7], [0.87, -5.01, 25.77], [-2.59, -4.66, 25.37], [-2.95, -1.71, 7.5], [-3.72, -0.23, 6.8], [1.62, -4.82, 9.36], [-3.28, -1.89, 9.28], [-0.04, -0.02, 10.32], [0.03, -5.73, 10.47], [-0.01, -3.84, 11.48], [-4.97, -0.95, 11.4], [0.0, -3.84, 13.4], [0.0, 0.0, 13.4], [-4.98, -0.96, 13.4], [-3.32, 0.0, 13.4], [0.0, -3.84, 15.35], [-4.98, -0.96, 15.35], [0.0, 0.0, 16.41], [-3.32, 0.0, 16.41], [1.66, -4.79, 17.46], [-3.32, -1.92, 17.46], [1.66, -4.79, 19.41], [0.0, 0.0, 19.41], [-3.32, -1.92, 19.41], [-3.32, 0.0, 19.41], [1.66, -4.79, 21.37], [-3.32, -1.93, 21.36], [-0.04, -0.04, 22.44], [-0.0, -5.72, 22.59], [0.11, -3.51, 23.55], [-5.01, -1.1, 23.5], [-0.22, -0.67, 25.43], [0.86, -2.19, 24.92], [-2.33, -3.02, 39.28], [-0.66, -0.98, 38.64], [-4.92, -2.61, 38.64], [-1.38, -5.48, 38.64], [1.0, -4.94, 37.89], [-0.66, -2.95, 37.27], [-3.22, -1.62, 37.27], [-3.09, -4.5, 37.27], [-5.64, -1.11, 36.5], [-0.66, -4.93, 35.79], [-1.5, -0.63, 35.79], [1.84, -3.51, 35.79], [-2.32, -3.02, 35.08], [-3.97, -1.1, 34.36], [-3.16, -5.42, 34.36], [0.17, -2.56, 34.35], [1.0, -4.94, 33.63], [-3.98, -3.03, 32.9], [-1.49, -4.47, 32.9], [-1.49, -1.58, 32.9], [-5.64, -1.11, 32.19], [2.68, -4.95, 31.45], [0.16, -3.5, 31.44], [-3.16, -0.64, 31.44], [-2.32, -3.03, 30.7], [-0.65, -1.13, 30.01], [-4.78, -2.54, 30.01], [-1.53, -5.41, 30.01], [1.01, -4.96, 29.31], [-0.69, -3.1, 28.53], [-3.06, -1.56, 28.52], [-3.18, -4.4, 28.47], [-5.61, -1.15, 27.97], [-0.62, -5.11, 27.11], [-1.31, -0.36, 27.01], [1.49, -3.51, 27.08]], "largest_force_eV_per_A": 0.038}, "notes_on_the_results": {"warnings": ["InGaO₃'s bare levels, and so the dipole, are those of its partly filled plane, and may be far from a real surface's. So may the line-up, where the crystals hardly bond.", "The Fermi level has reached r²SCAN's own conduction band, whose carriers hold it back, so the barriers are less sure. The edges are read just behind the relaxed atoms.", "The joined cell has rearranged, moving an atom of O in InGaO₃ by 2.3 Å, and another search could end elsewhere.", "The crystals have begun to react or mix, and the values include that. These atoms have lost at least half of their shortest bonds to their own crystal, and are bonded to the other: 1 O of InGaO₃ (from Ga to Mo)."]}, "run_times": ["structure search with the learned potential PET-MAD and D3 (96 atoms): 263 s on 16 vCPUs (AMD EPYC).", "r²SCAN+rVV10 potentials and edges of a bulk crystal in our DFT code (10 atoms): 6 s on 16 vCPUs (AMD EPYC).", "HSE06 band edges of a bulk crystal in our DFT code (10 atoms): 8 s on 16 vCPUs (AMD EPYC).", "r²SCAN+rVV10 relaxation of a slab in our DFT code, 5 runs (36 to 96 atoms): 44 to 497 s each on 16 vCPUs (AMD EPYC).", "r²SCAN+rVV10 single point of a slab in our DFT code, 5 runs (36 to 96 atoms): 26 to 618 s each on 16 vCPUs (AMD EPYC, Intel Xeon)."]}